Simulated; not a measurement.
{"property": "cleavage with guests", "host": "Si", "host_structure": "diamond-cubic", "plane": "(1 1 0)", "guest": "F between sites", "coverage": "1.19 per nm², which is 1 in 4 of the plane's own cells", "series": ["The cleavage of diamond-cubic Si on (1 1 0), with guests between sites, 1 in 4 cells", "The cleavage of diamond-cubic Si on (1 1 0), with F between sites"], "definition": "The guests lie in an ordered sheet at the cut. The work of separation is the energy to part the crystal at a cut, per unit area, and so is the sum of the two new faces' energies. The rigid one moves the two sides apart with no atom relaxed, and the traction is its slope with the opening. The relaxed work's change for each guest is the guest's energy on the new face less that in the crystal, which is the segregation energy in Rice and Wang's theory of embrittlement. A negative one weakens the crystal. The number of guests is fixed, as in a fast fracture, and every cell is neutral. The relaxed work takes them from their lowest form in the crystal to their lowest on a face, and the rigid one parts the crystal as it has relaxed around them. The rigid values are those of one cut. The cut one layer further along, or one that leaves the guests on the other half, can be weaker. Other defects of the same atoms in the crystal, such as a guest on a host atom's site, with that atom pushed out, weren't searched, and may be lower. The z axis is the plane's normal, so a slab's upper face is (1 1 0).", "method": "r²SCAN in VASP 6.6.1 (a patched build), on 72 sites that are 17.3 Å thick, in a cell of 9.42 × 9.42 Å at 71°, with about 12.5 Å of vacuum once they're apart. The learned potential PET-MAD ranked the plane's cuts, of which r²SCAN's lowest was taken, and searched the clean faces for a reconstruction in this cell. It then relaxed the guest from a grid over the faces and from just under them, and from the crystal's empty spheres and bonds near the cut, in 346 relaxations. r²SCAN relaxed the lowest forms, and every value and structure here is DFT's. In the crystal the plane's lattice and the cell's lean were held, and its height relaxed on the coarser mesh, so the traction at no opening isn't quite zero. Moments were tried with the guest in the crystal and on a face. Proposed forms in which a layer peels off, or a whole dense plane of a clean face slides onto other sites, were left out, since in a metastable crystal they begin another phase. The slab's middle, with 24 of its atoms, was held as in the crystal. The rest was relaxed on 8 k-points, and the energy is on 15 k-points, with Gaussian smearing of 0.1 eV and, where its faces differ, a dipole correction. A relaxation had that only if the slab has a gap and its two vacuum levels differ by over 1 eV. The closed cell has the same points in the plane, and its cut was opened by lengthening its third vector, with fewer points along that as it opens. All values are from plane waves to 600 eV and the PAW datasets Si and F_GW_new. Stresses were corrected for the basis's Pulay stress. Moments, parallel on each face, were tried on the atoms that lose bonds, in the rigid cut and in any low slab with a gap under 0.6 eV. A magnetic state is given if it's over 4 meV lower, so where moments are just setting in, a traction can be too high by a few per cent of the peak. PBEsol and r²SCAN+rVV10 repeated the key energies, and the traction at r²SCAN's peak, as single points on its structures, strained to their own lattices, but for r²SCAN+rVV10, which is on r²SCAN's. HSE06 repeated the relaxed work on the unstrained structures and 3 k-points, with r²SCAN's change to the finer mesh added. The other functionals had the starting moments of r²SCAN's magnetic states, and tried no others. But where the guest's odd electron had no moment, HSE06 was also run with the cell's moment held at 1 μB, and the lower state is given. Holding it raised the closed cell by 0.08 eV. Bader's charges are from critic2. Its grid moves them by up to 0.03 e among the perfect crystal's like atoms, whose mean is given. In Si's buckled faces they make the raised atoms positive, though those are usually held to take the electrons, so they aren't a measure of how the dangling bonds are filled. Neighbours are listed out to 2.87 Å, or to 1.22 times the nearest one's distance if that is more, and gaps are those on the k-mesh. There is no spin–orbit coupling, zero-point motion or temperature.", "known_errors": "Values of this sort haven't been checked against measurements. In a few tests, a finer k-mesh, a thicker slab or single points in a second code, our DFT code, moved a guest's change in the relaxed work by about 0.01 eV, or under 1% of its cell's work. A harder search of 9 random cases moved none by over 0.01 eV. Those forms are included, but a face, or a guest on a site, may have a lower one too. The changes in the rigid work and the traction depend far more on the guest's form, and on how it lies to the cut: with N in AlN, two equally low forms give the first as 0.0 and −1.0 eV. ", "doubts": ["Some of these results are doubtful; see the notes after them."], "change_in_the_relaxed_work_eV_per_guest": {"r2SCAN": -3.15, "PBEsol": -2.63, "r2SCAN+rVV10": -3.11, "HSE06": -3.31}, "agreement_on_that_change": "The methods agree on the sign. They span 0.68 eV, or 22% of their mean size.", "change_in_the_relaxed_work_percent": {"r2SCAN": -17.4, "PBEsol": -15.7, "r2SCAN+rVV10": -16.0, "HSE06": -18.1}, "change_in_the_rigid_work_eV_per_guest": {"r2SCAN": -2.92, "PBEsol": -2.75, "r2SCAN+rVV10": -2.9}, "change_in_the_peak_traction_percent": {"r2SCAN": -14.1, "PBEsol": -12.5, "r2SCAN+rVV10": -13.5}, "agreement_on_the_traction's_change": "The methods agree on the sign. They span 1.6 percentage points, or 12% of their mean size.", "relaxed_work_of_separation_J_per_m2": {"with_guests": {"r2SCAN": 2.86, "PBEsol": 2.71, "r2SCAN+rVV10": 3.14, "HSE06": 2.86}, "clean": {"r2SCAN": 3.47, "PBEsol": 3.22, "r2SCAN+rVV10": 3.73, "HSE06": 3.5}}, "peak_traction_GPa": {"with_guests": {"r2SCAN": 22.0, "PBEsol": 21.4, "r2SCAN+rVV10": 22.5}, "clean": {"r2SCAN": 25.6, "PBEsol": 24.4, "r2SCAN+rVV10": 26.0}}, "cut": {"bonds_broken_in_the_cell": "8 Si–Si of 2.36 Å", "outermost_atoms": "8 Si on both faces", "gap_between_its_atomic_planes_ang": 1.92}, "perfect_crystal_r2SCAN": {"space_group": "Fd-3m (227)", "conventional_cell_to_which_the_indices_refer": {"a_ang": 5.44}, "gap_eV": 0.8, "atoms": [{"element": "Si", "neighbours_ang": "4 Si at 2.356", "bader_charge_e": 0.0}]}, "guest_in_the_crystal_r2SCAN": {"distance_from_the_cut's_middle_ang": 0.0, "neighbours_ang": "2 Si at 1.760", "bader_charge_e": -0.96, "expansion_along_the_normal_ang": 0.09, "gap_eV": 0.0, "starts_on_the_coarser_mesh": [{"start": "one of the search's", "ended": "as the one given"}, {"start": "one of the search's", "energy_eV": 0.28, "distance_from_the_cut's_middle_ang": 0.79, "neighbours_ang": "1 Si at 1.923, 1 Si at 2.457, 2 Si at 2.476, 2 Si at 2.680, 1 Si at 2.690, 2 Si at 2.866"}, {"start": "one of the search's", "energy_eV": 0.29, "distance_from_the_cut's_middle_ang": 0.98, "neighbours_ang": "1 Si at 2.304, 1 Si at 2.329, 1 Si at 2.349, 1 Si at 2.370, 2 Si at 2.744, 3 Si at 2.763, 1 Si at 2.778"}, {"start": "a shake of the best", "energy_eV": 0.0}], "structure": {"cell_ang": [[7.693, -5.44, 0.0], [7.693, 5.44, 0.0], [-1.923, -2.72, 17.403]], "atoms_ang": ["Si 3.847 5.780 1.438", "Si 1.927 1.364 0.962", "Si 5.796 8.233 2.964", "Si 3.844 4.092 3.035", "Si 7.699 10.920 4.865", "Si 5.767 6.837 4.865", "Si 9.616 13.621 6.795", "Si 7.692 9.539 6.777", "Si 11.538 16.324 8.698", "Si 9.616 12.241 8.708", "Si 13.462 19.027 10.630", "Si 11.537 14.944 10.612", "Si 15.386 21.729 12.542", "Si 13.454 17.646 12.542", "Si 17.309 24.474 14.372", "Si 15.357 20.333 14.442", "Si 19.226 27.201 16.445", "Si 17.307 22.786 15.969", "Si 7.691 5.445 0.976", "Si 5.761 1.366 0.961", "Si 9.612 8.184 2.897", "Si 7.666 4.134 2.934", "Si 11.538 10.915 4.927", "Si 9.613 6.826 4.828", "Si 13.461 13.623 6.791", "Si 11.537 9.529 6.821", "Si 15.386 16.324 8.713", "Si 13.463 12.245 8.705", "Si 17.309 19.024 10.639", "Si 15.385 14.954 10.633", "Si 19.232 21.730 12.538", "Si 17.309 17.658 12.565", "Si 21.132 24.428 14.472", "Si 19.259 20.333 14.438", "Si 23.005 27.101 16.372", "Si 21.154 23.117 16.430", "Si 11.538 5.441 0.968", "Si 9.543 1.464 1.038", "Si 13.464 8.183 2.900", "Si 11.538 4.113 2.915", "Si 15.375 10.917 4.862", "Si 13.460 6.827 4.833", "Si 17.305 13.615 6.762", "Si 15.382 9.535 6.771", "Si 19.234 16.325 8.736", "Si 17.306 12.240 8.671", "Si 21.158 19.031 10.635", "Si 19.235 14.951 10.645", "Si 23.080 21.739 12.573", "Si 21.165 17.648 12.545", "Si 25.002 24.453 14.492", "Si 23.076 20.383 14.507", "Si 26.997 27.101 16.369", "Si 25.002 23.124 16.438", "Si 15.386 5.449 0.977", "Si 13.535 1.464 1.034", "Si 17.281 8.232 2.969", "Si 15.408 4.137 2.934", "Si 19.231 10.907 4.842", "Si 17.308 6.835 4.869", "Si 21.155 13.611 6.774", "Si 19.231 9.542 6.768", "Si 23.077 16.321 8.702", "Si 21.154 12.241 8.694", "Si 25.004 19.036 10.586", "Si 23.079 14.942 10.616", "Si 26.927 21.739 12.578", "Si 25.002 17.650 12.480", "Si 28.874 24.431 14.473", "Si 26.928 20.381 14.509", "Si 30.779 27.199 16.446", "Si 28.849 23.120 16.430", "F 3.845 4.763 0.002"]}}, "guest_on_a_face_r2SCAN": {"face": "upper", "height_over_the_host's_outermost_atom_ang": 1.02, "neighbours_ang": "1 Si at 1.615", "bader_charge_e": -0.87, "moment_muB": 0.0, "slab_gap_eV": 0.0, "work_function_eV": {"upper_face": 5.18, "lower_face": 5.16}, "moment_muB_per_cell": 0.95, "starts_on_the_coarser_mesh": [{"start": "one of the search's", "energy_eV": 0.11, "face": "upper", "height_over_the_host's_outermost_atom_ang": 0.98, "neighbours_ang": "1 Si at 1.612"}, {"start": "one of the search's", "energy_eV": 0.13, "face": "upper", "height_over_the_host's_outermost_atom_ang": 1.01, "neighbours_ang": "1 Si at 1.611"}, {"start": "one of the search's", "energy_eV": 0.21, "face": "upper", "height_over_the_host's_outermost_atom_ang": 0.82, "neighbours_ang": "1 Si at 1.626"}, {"start": "one of the search's", "energy_eV": 0.11, "face": "upper", "height_over_the_host's_outermost_atom_ang": 1.0, "neighbours_ang": "1 Si at 1.613"}, {"start": "a trial of moments", "ended": "as the one given"}, {"start": "a trial of moments on every atom", "energy_eV": 0.0}, {"start": "a trial of moments", "energy_eV": 0.03, "face": "upper", "height_over_the_host's_outermost_atom_ang": 1.01, "neighbours_ang": "1 Si at 1.610", "moment_muB": 0.0}, {"start": "a trial of moments on every atom", "energy_eV": 0.03, "face": "upper", "height_over_the_host's_outermost_atom_ang": 1.01, "neighbours_ang": "1 Si at 1.610", "moment_muB": 0.0}, {"start": "a trial of moments", "energy_eV": 0.14, "face": "upper", "height_over_the_host's_outermost_atom_ang": 0.84, "neighbours_ang": "1 Si at 1.627", "moment_muB": 0.0}, {"start": "a trial of moments on every atom", "energy_eV": 0.14, "face": "upper", "height_over_the_host's_outermost_atom_ang": 0.84, "neighbours_ang": "1 Si at 1.627", "moment_muB": 0.0}, {"start": "a trial of moments", "energy_eV": 0.0}, {"start": "a trial of moments on every atom", "energy_eV": 0.0}, {"start": "a shake of the best", "energy_eV": 0.0}], "structure": {"cell_ang": [[7.693, -5.44, 0.0], [7.693, 5.44, 0.0], [0.0, 0.0, 27.9]], "atoms_ang": ["Si 3.847 5.841 6.766", "Si 1.924 1.511 6.062", "Si 5.770 8.133 8.124", "Si 3.847 4.033 8.190", "Si 7.693 10.891 10.100", "Si 5.770 6.812 10.083", "Si 9.617 13.600 12.020", "Si 7.693 9.520 12.020", "Si 11.540 16.320 13.943", "Si 9.617 12.240 13.943", "Si 13.463 19.040 15.867", "Si 11.540 14.960 15.867", "Si 15.379 21.748 17.802", "Si 13.474 17.678 17.784", "Si 17.297 24.546 19.681", "Si 15.377 20.447 19.771", "Si 19.214 27.059 21.767", "Si 17.128 22.782 21.161", "Si 7.694 5.842 6.766", "Si 5.770 1.509 6.062", "Si 9.617 8.132 8.123", "Si 7.693 4.033 8.190", "Si 11.540 10.890 10.100", "Si 9.617 6.812 10.084", "Si 13.463 13.600 12.020", "Si 11.540 9.520 12.020", "Si 15.387 16.320 13.943", "Si 13.463 12.240 13.943", "Si 17.310 19.040 15.867", "Si 15.387 14.960 15.867", "Si 19.235 21.768 17.783", "Si 17.312 17.673 17.796", "Si 21.178 24.465 19.707", "Si 19.243 20.381 19.694", "Si 23.003 26.998 21.899", "Si 21.250 23.075 21.599", "Si 11.540 5.841 6.765", "Si 9.617 1.510 6.064", "Si 13.464 8.132 8.123", "Si 11.540 4.033 8.191", "Si 15.387 10.890 10.100", "Si 13.463 6.813 10.083", "Si 17.310 13.600 12.020", "Si 15.387 9.520 12.020", "Si 19.233 16.320 13.943", "Si 17.310 12.240 13.943", "Si 21.157 19.040 15.867", "Si 19.233 14.960 15.867", "Si 23.083 21.757 17.793", "Si 21.154 17.670 17.791", "Si 24.983 24.528 19.719", "Si 23.097 20.482 19.773", "Si 26.912 27.311 21.484", "Si 24.947 22.708 21.143", "Si 15.387 5.841 6.765", "Si 13.464 1.510 6.064", "Si 17.310 8.132 8.124", "Si 15.387 4.033 8.190", "Si 19.234 10.891 10.101", "Si 17.310 6.812 10.084", "Si 21.157 13.600 12.020", "Si 19.233 9.520 12.020", "Si 23.080 16.320 13.943", "Si 21.157 12.240 13.943", "Si 25.003 19.040 15.867", "Si 23.080 14.960 15.867", "Si 26.926 21.736 17.815", "Si 24.992 17.670 17.786", "Si 28.891 24.535 19.704", "Si 26.959 20.382 19.758", "Si 30.763 27.028 21.867", "Si 28.832 22.719 21.116", "F 5.791 2.250 22.914"]}}, "clean_slab_r2SCAN": {"slab_gap_eV": 0.0, "work_function_eV": 5.16, "largest_move_from_the_crystal's_sites_ang": 0.65}, "rigid_opening_with_guests_r2SCAN": {"columns": ["opening_ang", "energy_J_per_m2", "traction_GPa", "gap_eV", "largest_moment_muB"], "rows": ["0 | 0.0 | -0.15 | 0.0 | –", "0.25 | 0.231 | 16.1 | 0.0 | –", "0.45 | 0.61 | 20.9 | 0.0 | –", "0.65 | 1.042 | 22.0 | 0.0 | 0.09", "0.9 | 1.584 | 21.0 | 0.0 | 0.1", "1.4 | 2.505 | 15.4 | 0.0 | –", "2.2 | 3.169 | 3.09 | 0.0 | 0.24", "apart | 3.338 | – | 0.0 | 0.26"]}, "rigid_opening_clean_r2SCAN": {"columns": ["opening_ang", "energy_J_per_m2", "traction_GPa", "gap_eV", "largest_moment_muB"], "rows": ["0 | 0.0 | 0.0 | 0.82 | –", "0.25 | 0.24 | 17.1 | 0.75 | –", "0.45 | 0.652 | 23.3 | 0.69 | –", "0.65 | 1.145 | 25.5 | 0.56 | –", "0.73 | 1.349 | 25.6 | 0.49 | –", "0.9 | 1.781 | 24.9 | 0.33 | –", "1.4 | 2.888 | 18.2 | 0.0 | –", "2.2 | 3.687 | 3.78 | 0.0 | 0.22", "apart | 3.897 | – | 0.0 | 0.24"]}, "notes_on_the_results": {"doubts": ["From either of two starts, a single point for PBEsol's value kept under half the moments of the state that it repeats, so it may be another magnetic state's.", "Even in the plane's own cell, the clean faces are a reconstruction that the search found, and which may need heat to form. Relaxed as they were cut, their work without spin is 0.48 J/m², or 14%, higher."]}, "run_times": ["r²SCAN relaxation of the crystal, in VASP (2 atoms): 70 s on 16 vCPUs (AMD EPYC).", "a search of cuts and their faces on the learned potential PET-MAD (18 atoms): 143 s on 16 vCPUs (AMD EPYC).", "r²SCAN relaxation of a slab, in VASP, 5 runs (18 atoms): 168 to 2,052 s each on 16 vCPUs (AMD EPYC).", "r²SCAN trial of moments, in VASP (18 atoms): 282 s on 16 vCPUs (AMD EPYC).", "r²SCAN relaxation of a slab, from a shake, in VASP (18 atoms): 363 s on 16 vCPUs (AMD EPYC).", "a search of faces in a wider cell on the learned potential PET-MAD (72 atoms): 863 s on 16 vCPUs (AMD EPYC).", "r²SCAN relaxation of a slab, in VASP, 16 runs (72 to 73 atoms): 643 to 9,425 s each on 32 vCPUs (AMD EPYC, Intel Xeon).", "r²SCAN trial of moments, in VASP, 5 runs (72 to 73 atoms): 1,322 to 3,199 s each on 32 vCPUs (AMD EPYC, Intel Xeon).", "r²SCAN relaxation of a slab, from a shake, in VASP, 2 runs (72 to 73 atoms): 2,056 to 6,597 s each on 32 vCPUs (AMD EPYC, Intel Xeon).", "a search of a guest's sites on the learned potential PET-MAD (72 atoms): 785 s on 16 vCPUs (AMD EPYC).", "r²SCAN single point of the closed cell, in VASP, 5 runs (72 to 73 atoms): 142 to 1,327 s each on 32 vCPUs (AMD EPYC, Intel Xeon).", "r²SCAN single point of a slab, in VASP, 6 runs (72 to 73 atoms): 518 to 8,756 s each on 32 vCPUs (AMD EPYC).", "r²SCAN single point of a partly opened cut, in VASP, 13 runs (72 to 73 atoms): 776 to 10,252 s each on 32 vCPUs (AMD EPYC, Intel Xeon).", "PBEsol relaxation of the crystal, in VASP (2 atoms): 32 s on 16 vCPUs (AMD EPYC).", "PBEsol single point of the closed cell, in VASP, 2 runs (72 to 73 atoms): 592 to 602 s each on 32 vCPUs (Intel Xeon).", "PBEsol single point of a slab, in VASP, 7 runs (72 to 73 atoms): 436 to 3,491 s each on 32 vCPUs (AMD EPYC, Intel Xeon).", "PBEsol single point of a partly opened cut, in VASP, 3 runs (72 to 73 atoms): 519 to 1,745 s each on 32 vCPUs (AMD EPYC, Intel Xeon).", "r²SCAN+rVV10 single point of the closed cell, in VASP, 2 runs (72 to 73 atoms): 490 to 1,029 s each on 32 vCPUs (AMD EPYC, Intel Xeon).", "r²SCAN+rVV10 single point of a slab, in VASP, 4 runs (72 to 73 atoms): 1,702 to 4,699 s each on 32 vCPUs (AMD EPYC, Intel Xeon).", "r²SCAN+rVV10 single point of a partly opened cut, in VASP, 3 runs (72 to 73 atoms): 1,199 to 3,274 s each on 32 vCPUs (AMD EPYC, Intel Xeon).", "HSE06 single point of the closed cell, in VASP, 3 runs (72 to 73 atoms): 1,083 to 1,673 s each on 32 vCPUs (AMD EPYC, Intel Xeon).", "HSE06 single point of a slab, in VASP, 2 runs (72 to 73 atoms): 1,965 to 3,564 s each on 32 vCPUs (Intel Xeon).", "a search of a guest's sites under the faces on the learned potential PET-MAD, 2 runs (72 atoms): 74 to 79 s each on 16 vCPUs (AMD EPYC, Intel Xeon).", "a search of a guest's sites in the crystal on the learned potential PET-MAD (72 atoms): 174 s on 16 vCPUs (Intel Xeon).", "r²SCAN relaxation of the crystal with its guest, in VASP, 3 runs (73 atoms): 926 to 3,112 s each on 32 vCPUs (AMD EPYC, Intel Xeon).", "r²SCAN relaxation of the crystal with its guest, from a shake, in VASP (73 atoms): 1,968 s on 32 vCPUs (AMD EPYC)."]}